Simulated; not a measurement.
{"formula": "TaO2", "space_group": "I4_1/a", "property": "Seebeck coefficient against doping and temperature", "of": {"carriers": "holes"}, "method": {"name": "Boltzmann equation at a constant relaxation time, on r²SCAN's bands with spin–orbit coupling", "program": "The DFT code and BoltzTraP2 26.3.1", "known_error": "In our tests on 18 doped crystals with gaps under 1 eV in r²SCAN, it missed 76 measured coefficients by 24 μV/K in the median, and nine in ten by under 100."}, "notes": ["The undoped values hang on the gap, and the coefficient above all on the assumption that electrons and holes have the same relaxation time. At 300 K they hold only for a perfect crystal, since a real one's defects can outnumber so few carriers.", "Each mass is that of one parabolic band with as many holes and the same conductivity or Seebeck coefficient. Those are of the holes alone, and count the undoped crystal's own among them.", "The values without an axis are for grains of all orientations side by side.", "While one sign of carrier conducts, the coefficient depends on how the relaxation time changes with energy, and not on its length. The second set of values has scattering in proportion to the density of states, which in doped crystals missed measurements by more, nearly always falling short, and sometimes had the wrong sign.", "Doping only moves the Fermi level in the static crystal's bands, which is crude at 10²¹ per cm³. Phonon drag and polarons are left out, and whether the crystal can be so doped or so heated isn't calculated."], "caution": "Some of these results are doubtful; see the notes after them.", "values": {"net_doping_per_cm3": [1e+18, 1e+19, 1e+20, 1e+21], "seebeck_coefficient_microvolt_per_K": {"300 K": [684, 506, 308, 113], "600 K": [-278, -60, 351, 181], "900 K": [-240, -225, 13, 213]}, "seebeck_coefficient_with_scattering_by_density_of_states_microvolt_per_K": {"300 K": [400, 496, 303, 118], "600 K": [-350, -357, 178, 154], "900 K": [-252, -257, -248, 134]}, "seebeck_coefficient_by_axis_microvolt_per_K": {"a": {"300 K": [599, 469, 272, 81], "600 K": [-410, -354, 294, 217], "900 K": [-323, -323, -225, 246]}, "c": {"300 K": [710, 516, 318, 119], "600 K": [51, 303, 365, 173], "900 K": [-12, 22, 251, 203]}}, "conductivity_over_relaxation_time_1e18_per_ohm_m_s": {"300 K": [0.0088, 0.086, 0.85, 7.4], "600 K": [0.28, 0.22, 0.72, 6.5], "900 K": [1.8, 1.7, 1.3, 5.8]}, "conductivity_over_relaxation_time_by_axis_1e18_per_ohm_m_s": {"a": {"300 K": [0.003, 0.029, 0.28, 1.8], "600 K": [0.3, 0.18, 0.22, 1.8], "900 K": [2.0, 1.8, 0.97, 2.1]}, "c": {"300 K": [0.02, 0.2, 2.0, 19], "600 K": [0.24, 0.29, 1.7, 16], "900 K": [1.4, 1.4, 1.9, 13]}}, "undoped_seebeck_coefficient_microvolt_per_K": {"300 K": -467, "600 K": -294, "900 K": -241}, "undoped_seebeck_coefficient_with_scattering_by_density_of_states_microvolt_per_K": {"300 K": -651, "600 K": -346, "900 K": -252}, "undoped_seebeck_coefficient_by_axis_microvolt_per_K": {"a": {"300 K": -664, "600 K": -411, "900 K": -323}, "c": {"300 K": 47, "600 K": 16, "900 K": -16}}, "undoped_conductivity_over_relaxation_time_1e18_per_ohm_m_s": {"300 K": 0.0025, "600 K": 0.3, "900 K": 1.8}, "undoped_conductivity_over_relaxation_time_by_axis_1e18_per_ohm_m_s": {"a": {"300 K": 0.0028, "600 K": 0.32, "900 K": 2.0}, "c": {"300 K": 0.0021, "600 K": 0.24, "900 K": 1.5}}, "undoped_carriers_of_each_sign_per_cm3": {"300 K": 4.8e+16, "600 K": 6.3e+18, "900 K": 4.3e+19}, "fermi_level_below_the_valence_band_top_eV": {"300 K": [-0.16, -0.1, -0.04, 0.04], "600 K": [-0.26, -0.23, -0.12, 0.02], "900 K": [-0.29, -0.28, -0.21, -0.03]}, "conductivity_mass_in_electron_masses": {"300 K": [3.3, 3.3, 3.3, 3.8], "600 K": [4.0, 4.0, 4.0, 4.3], "900 K": [4.7, 4.7, 4.7, 4.9]}, "seebeck_mass_in_electron_masses": {"300 K": [5.1, 5.1, 5.0, 4.2], "600 K": [4.3, 4.3, 4.3, 4.1], "900 K": [4.0, 4.0, 4.0, 3.9]}, "highest_power_factor_over_relaxation_time_1e10_W_per_m_K2_s": {"300 K": 12, "600 K": 21, "900 K": 26}, "doping_at_that_power_factor_per_cm3": {"300 K": 4e+20, "600 K": 1e+21, "900 K": 1e+21}, "seebeck_coefficient_at_that_power_factor_microvolt_per_K": {"300 K": 180, "600 K": 181, "900 K": 213}, "gap_of_these_bands_eV": 0.39}, "structure": {"origin_choice": 2, "cell": {"a": 9.696, "c": 5.95}, "sites": [["Ta", "16f", 0.0107, 0.0064, 0.2749], ["O", "16f", 0.102, 0.4019, 0.0077], ["O", "16f", 0.1099, 0.3844, 0.4852]], "relaxed_in": "r²SCAN", "starting_structure": "a guess, made by putting other elements into another crystal's structure, and relaxing or resizing it with learned potentials"}, "ground_state": {"method": "r²SCAN", "program": "dft", "energy_above_hull_meV_per_atom": 40, "magnetic_order": "none"}, "notes_on_the_results": {"notes": ["The undoped crystal's own electrons and holes change the coefficient by 10 μV/K or more up to 10¹⁸ per cm³ at 300 K, up to 10²⁰ at 600 K and up to 10²⁰ at 900 K, and the second set's often at heavier doping and lower temperature too. Those values, of which some even have their sign reversed, hang on the gap, and on giving electrons and holes the same relaxation time. r²SCAN usually makes a gap too narrow. HSE06 gives these bands a gap of 1.07 eV.", "The bands have a gap of 0.39 eV, against a gap of 0.43 eV without spin–orbit coupling.", "Within 0.3 eV of their top, the valence bands have maxima at the zone-boundary point k = (0.5, 0, 0.5) (4 valleys), at the zone-boundary point k = (0.5, 0.5, 0.5) (2 valleys, 0.10 eV lower), at a point near k = (0, 0, 0.64) (2 valleys, 0.17 eV lower) and at a point near k = (0.99, 0, 0.26) (2 valleys, 0.28 eV lower). Here k is in the reciprocal axes of the conventional cell. Valleys with a barrier of under 15 meV between them count as one. Where two bands cross, the interpolation can make the crossing look like a valley.", "The sums count the calculated bands' states within 1.2 eV of the band edges, with BoltzTraP2's limit on the Fermi function's argument (fd._FD_XMAX) set to 60. For the second set, our script finds the mean squared velocity at each energy in bins of 0.005 meV, on up to eight randomly shifted k-meshes.", "BoltzTraP2 interpolated the bands from 133 k-points that symmetry leaves distinct, and misses further points near the edges by about 1 meV. As a check, the sums were repeated with those further points in the interpolation, with other random shifts. That changes the given tables of Seebeck coefficients and conductivities by 1% or less, with a coefficient's size taken as at least 86 μV/K and at most 500.", "The highest power factor is sought among the dopings of 10¹⁷ to 10²¹ per cm³ that give the coefficient the carriers' own sign, and leave the Fermi level within 0.5 eV of the gap. At 600 and 900 K it is still rising at one of those limits.", "The remaining notes are on the crystal's structure and ground state.", "In r²SCAN, a gap as narrow as this crystal's is often half the real one, or less."]}, "run_times": {"this_property": ["r²SCAN+SOC single point with band energies, 3 runs (24 atoms, 81 k-points): from 12 s (bands at 28 k-points) to 65 s (bands at 121 k-points) on 16 vCPUs (AMD EPYC), summing to 96 s.", "BoltzTraP2, band interpolation and Boltzmann transport, 2 runs (24 atoms, 9 bands): 11 s (173 irreducible k-points) and 14 s (133 irreducible k-points) on 4 vCPUs (AMD EPYC).", "BoltzTraP2, band interpolation and search for valleys (24 atoms, 9 bands, 133 irreducible k-points): 2 s on 4 vCPUs (Intel Xeon).", "Together these used 27 vCPU-minutes."]}}